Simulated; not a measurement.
{"material": "C2/m TaSb₂(20-1) on P4₂/nmc HfO₂(001)", "family": "metals on semiconductors and insulators", "design": {"substrate": "HfO2 P4_2/nmc", "film": "TaSb2", "fit": 1}, "method": "One abrupt interface between two stoichiometric slabs in vacuum, at 0 K, with the film strained to the substrate. Indices are on the axes of each space group's standard setting. Each crystal was relaxed beforehand in r²SCAN+rVV10 in VASP. The learned potential PET-MAD ranked its faces and endings, and with D3 chose the arrangement, and but for magnetic metals and some other magnets set the film's thinning and inner displacements and each slab's far face, which DFT holds as they are. r²SCAN+rVV10 in our DFT code (PAW, 480 eV, dipole correction) relaxed up to 6 Å on each side of the interface, and the same atoms of each slab alone, for up to three pairs of endings. The values are those of the pair with the highest work of separation less the cost of its two cuts, which is the potential's less what the bare slabs gain in DFT. Band edges are those of the unstrained bulk crystals in HSE06, plus any spin–orbit shift from r²SCAN in VASP, lined up by the atoms' potentials in each slab's middle, and followed to the interface along any field there.", "check_against_measurements": {"summary": "The barriers were compared with published measurements on 249 pairs, whatever face was measured and with a pair's two barriers related by its measured gap, and were 0.45 eV off for electrons and 0.53 for holes (root mean square), with the largest misses on wide gaps. Their differences between two substrates under one metal beat predicting none, though for electrons only narrowly without the gaps of over 5 eV, but those between two metals on one substrate didn't: they were 0.44 eV off against 0.38, though 70% of those measured at 0.2 eV or more had the right sign. The works were compared with those of 62 pairs, mostly from liquid drops on ceramics or glass and then raised by 28% (the median by which the solid metals' calculated surface energies exceed their liquids' measured surface tensions), and were 0.76 J/m² too high on average, most of all on nitrides, SiC and diamond, and their differences were worse than predicting none (1.04 against 0.54 J/m²). The dipole is unchecked. Where two metals' barriers were calculated to differ by 0.65 eV or more, the measured difference was typically a third of that, so a ranking of metals is the calculation's, and may not hold in real contacts. The 25 electron barriers that were calculated at 0.6 eV or less, with 1.5 eV or more for holes, were 0.5 eV too low on average. About a fifth of the library was added after this comparison: most of its magnets, ordered alloys and semimetals, every crystal of over 24 atoms, and those with Pr, Nd or a noble gas. Eleven electron barriers with those metals, seven of them Cr's, were then 0.77 eV off, or 0.43 without Cr on BN, which was 2.2 eV too low. Three more were stopped unfinished.", "properties": {"electron barrier": {"bar": "missed, with an error in a change of substrate of 0.63 eV, against a bar of 0.40 and 1.31 for predicting no change", "least_change_taken_as_resolved": "0.65 eV"}, "hole barrier": {"bar": "missed, with an error in a change of substrate of 0.80 eV, against a bar of 0.40 and 1.71 for predicting no change", "least_change_taken_as_resolved": "0.8 eV"}}, "failed": {"a barrier's change between two metals on one substrate": "an error of 0.44 eV, against a bar of 0.40 and 0.38 for predicting no change", "work of separation": "an error in a change of 1.04 J/m², against a bar of 0.45 and 0.54 for predicting no change"}}, "known_limit": "Against measurements of liquid metals on crystals with a gap, this method's works of separation did worse than predicting no change. They are those of ideal, clean faces, and can be many times the measured ones, above all on diamond, SiC and nitrides.", "warnings": ["Nothing tests how far the two crystals would react in time, or whether this interface could be grown. Other faces, endings or oxygen contents can give very different values."], "caution": "Some of these results are doubtful; see the notes after them.", "substrate": {"formula": "HfO2", "space_group": "P4_2/nmc", "lattice_lengths_A": [3.564, 3.564, 5.152], "face": "(001)", "cells_in_the_ending": 1, "outer_planes_before_relaxing": "O, Hf at 1.0 Å, O at 2.1 Å, O at 2.6 Å", "on_the_relaxed_bare_face": "each element's outermost atom lies at a depth of 0.0 Å for O and 0.9 Å for Hf", "hse06_gap_eV": 6.3, "r2scan_rvv10_gap_without_spin_orbit_coupling_eV": 5.16, "spin_orbit_coupling_included": true, "bare_ionisation_energy_eV": 9.05, "bare_electron_affinity_eV": 2.75}, "film": {"formula": "TaSb2", "space_group": "C2/m", "lattice_lengths_A": [10.245, 3.672, 8.328], "face": "(20-1)", "cells_in_the_ending": 1, "outer_planes_before_relaxing": "Sb, Sb at 0.3 Å, Ta at 1.0 Å, Ta at 2.1 Å", "on_the_relaxed_bare_face": "each element's outermost atom lies at a depth of 0.0 Å for Sb and 1.1 Å for Ta", "note": "The lattice lengths are the unstrained crystal's, and the bare levels the strained film's.", "bare_work_function_eV": 4.92}, "fit": "2 cells of TaSb₂(20-1) on 4 of HfO₂(001), with [010] along [100], in 50.8 Å² and 120 atoms; the film is strained by −1.5% and −2.9% in the plane and +1.6% along its normal", "values": {"electron_barrier_eV": 1.77, "hole_barrier_eV": 4.53, "work_of_separation_J_per_m2": 0.67, "shortest_distance_across_A": 2.2, "interface_dipole_eV": 0.4}, "standard_errors": {}, "definitions": {"electron_barrier_eV": "The substrate's conduction edge less the Fermi level.", "hole_barrier_eV": "The Fermi level less the substrate's valence edge.", "work_of_separation_J_per_m2": "The energy to part the interface into two relaxed slabs, with the film still strained.", "shortest_distance_across_A": "The shortest distance between an atom of the substrate and one of the film.", "interface_dipole_eV": "How far joining raises the film's levels against the substrate's, from where a common vacuum level puts them."}, "search": ["the learned potential PET-MAD, with D3's dispersion, relaxed 32 placings, and has a work of separation of 0.89 J/m² for this one", "HfO₂ ends, before relaxing and in one cell of its face, in O, Hf at 1.0 Å, O at 2.1 Å, O at 2.6 Å", "TaSb₂ ends, before relaxing and in one cell of its face, in Sb, Sb at 0.3 Å, Ta at 1.0 Å, Ta at 2.1 Å"], "other_endings": [], "bonding": "shortest distance across 2.20 Å (Sb–O, the film's atom first); contacts within 1.17 times their covalent radii and 0.7 Å of both atoms' shortest: Sb–O 2.0 per nm² at 2.20 Å, Ta–O 3.9 per nm² at 2.34–2.37 Å, Sb–Hf 9.8 per nm² at 3.15–3.35 Å", "structure": {"cell_A": [[3.564, 0.0, 0.0], [0.0, 14.257, 0.0], [0.0, 0.0, 46.08]], "symbols": "O Hf O O Hf O O Hf O O Hf O O Hf O O Hf O O Hf O O Hf O O Hf O O Hf O O Hf O O Hf O O Hf O O Hf O O Hf O O Hf O O Hf O O Hf O O Hf O O Hf O O Hf O O Hf O O Hf O O Hf O O Hf O O Hf O O Hf O O Hf O Sb Sb Ta Ta Sb Sb Sb Sb Ta Ta Sb Sb Sb Sb Ta Ta Sb Sb Sb Sb Ta Ta Sb Sb Sb Sb Ta Ta Sb Sb Sb Sb Ta Ta Sb Sb", "substrate_atoms": 84, "positions_from_the_learned_potential_A": [[1.76, 0.01, 6.76], [1.76, 1.79, 7.71], [3.54, 1.79, 8.64], [1.76, 0.01, 9.37], [3.54, 0.0, 10.34], [3.56, 1.78, 11.34], [1.78, 0.0, 11.94], [1.78, 1.78, 12.95], [0.0, 1.78, 13.99], [1.78, 0.0, 14.49], [0.0, 0.0, 15.53], [0.0, 1.78, 16.57], [1.78, 0.0, 17.07], [1.78, 1.78, 18.11], [0.0, 1.81, 19.17], [1.76, 0.03, 19.73], [3.56, 0.01, 20.7], [3.2, 1.8, 21.68], [1.41, 0.0, 22.53], [1.78, 1.85, 23.28], [3.54, 2.26, 24.21], [1.76, 3.57, 6.76], [1.76, 5.35, 7.71], [3.54, 5.36, 8.64], [1.76, 3.57, 9.37], [3.54, 3.56, 10.34], [3.56, 5.35, 11.34], [1.78, 3.56, 11.94], [1.78, 5.35, 12.95], [0.0, 5.35, 13.99], [1.78, 3.56, 14.49], [0.0, 3.56, 15.53], [0.0, 5.35, 16.57], [1.78, 3.56, 17.07], [1.78, 5.35, 18.11], [0.0, 5.38, 19.16], [1.76, 3.6, 19.69], [0.0, 3.6, 20.66], [3.23, 5.37, 21.68], [1.36, 3.64, 22.4], [0.8, 5.32, 23.46], [2.59, 5.13, 24.46], [1.76, 7.14, 6.76], [1.76, 8.92, 7.71], [3.54, 8.92, 8.64], [1.76, 7.14, 9.37], [3.54, 7.13, 10.34], [3.56, 8.91, 11.34], [1.78, 7.13, 11.94], [1.78, 8.91, 12.95], [0.0, 8.91, 13.99], [1.78, 7.13, 14.49], [0.0, 7.13, 15.53], [0.0, 8.91, 16.57], [1.78, 7.13, 17.07], [1.78, 8.91, 18.11], [0.0, 8.93, 19.15], [1.77, 7.15, 19.73], [0.01, 7.14, 20.68], [3.23, 8.93, 21.65], [1.21, 7.13, 22.59], [0.91, 8.98, 23.35], [2.72, 9.4, 24.23], [1.76, 10.7, 6.76], [1.76, 12.48, 7.71], [3.54, 12.48, 8.64], [1.76, 10.7, 9.37], [3.54, 10.69, 10.34], [3.56, 12.48, 11.34], [1.78, 10.69, 11.94], [1.78, 12.47, 12.95], [0.0, 12.47, 13.99], [1.78, 10.69, 14.49], [0.0, 10.69, 15.53], [0.0, 12.47, 16.57], [1.78, 10.69, 17.07], [1.78, 12.47, 18.11], [0.0, 12.51, 19.17], [1.76, 10.73, 19.69], [3.56, 10.74, 20.66], [3.15, 12.51, 21.69], [1.32, 10.75, 22.41], [1.88, 12.46, 23.39], [0.09, 12.27, 24.43], [0.44, 7.24, 39.32], [0.45, 11.29, 39.07], [2.22, 9.18, 38.17], [0.45, 13.53, 37.07], [2.23, 11.46, 36.52], [0.44, 8.44, 36.08], [2.23, 6.56, 34.14], [2.23, 10.69, 33.82], [0.45, 8.6, 33.17], [2.22, 12.89, 31.99], [0.45, 10.8, 31.34], [2.23, 7.8, 31.02], [2.19, 13.03, 28.98], [0.47, 10.07, 28.69], [2.27, 7.95, 28.08], [0.36, 12.25, 26.72], [2.19, 10.12, 26.28], [0.55, 7.23, 25.98], [2.22, 0.11, 39.32], [2.23, 4.16, 39.07], [0.44, 2.05, 38.17], [2.23, 6.4, 37.07], [0.44, 4.33, 36.52], [2.23, 1.31, 36.08], [0.44, 13.69, 34.14], [0.45, 3.56, 33.82], [2.23, 1.48, 33.17], [0.44, 5.76, 31.99], [2.23, 3.67, 31.34], [0.44, 0.68, 31.02], [0.48, 5.9, 28.99], [2.2, 2.93, 28.69], [0.39, 0.82, 28.06], [2.3, 5.11, 26.74], [0.47, 2.98, 26.27], [2.11, 0.11, 25.95]], "relaxed_positions_A": [[1.76, 0.01, 6.76], [1.76, 1.79, 7.71], [3.54, 1.79, 8.64], [1.76, 0.01, 9.37], [3.54, 0.0, 10.34], [3.56, 1.78, 11.34], [1.78, 0.0, 11.94], [1.78, 1.78, 12.95], [0.0, 1.78, 13.99], [1.78, 0.0, 14.49], [0.0, 0.0, 15.53], [0.0, 1.78, 16.57], [1.78, 0.0, 17.07], [1.78, 1.78, 18.11], [0.0, 1.76, 19.13], [1.76, -0.01, 19.73], [3.56, -0.01, 20.72], [3.23, 1.78, 21.67], [1.47, 0.0, 22.49], [1.77, 1.84, 23.28], [3.53, 2.3, 24.2], [1.76, 3.57, 6.76], [1.76, 5.35, 7.71], [3.54, 5.36, 8.64], [1.76, 3.57, 9.37], [3.54, 3.56, 10.34], [3.56, 5.35, 11.34], [1.78, 3.56, 11.94], [1.78, 5.35, 12.95], [0.0, 5.35, 13.99], [1.78, 3.56, 14.49], [0.0, 3.56, 15.53], [0.0, 5.35, 16.57], [1.78, 3.56, 17.07], [1.78, 5.35, 18.11], [0.0, 5.33, 19.13], [1.76, 3.55, 19.68], [0.01, 3.58, 20.69], [3.24, 5.34, 21.65], [1.36, 3.64, 22.4], [0.74, 5.35, 23.46], [2.5, 5.1, 24.45], [1.76, 7.14, 6.76], [1.76, 8.92, 7.71], [3.54, 8.92, 8.64], [1.76, 7.14, 9.37], [3.54, 7.13, 10.34], [3.56, 8.91, 11.34], [1.78, 7.13, 11.94], [1.78, 8.91, 12.95], [0.0, 8.91, 13.99], [1.78, 7.13, 14.49], [0.0, 7.13, 15.53], [0.0, 8.91, 16.57], [1.78, 7.13, 17.07], [1.78, 8.91, 18.11], [-0.0, 8.9, 19.1], [1.77, 7.11, 19.69], [0.02, 7.11, 20.68], [3.35, 8.92, 21.58], [1.29, 7.04, 22.47], [1.27, 8.92, 23.28], [3.07, 8.82, 24.1], [1.76, 10.7, 6.76], [1.76, 12.48, 7.71], [3.54, 12.48, 8.64], [1.76, 10.7, 9.37], [3.54, 10.69, 10.34], [3.56, 12.48, 11.34], [1.78, 10.69, 11.94], [1.78, 12.47, 12.95], [0.0, 12.47, 13.99], [1.78, 10.69, 14.49], [0.0, 10.69, 15.53], [0.0, 12.47, 16.57], [1.78, 10.69, 17.07], [1.78, 12.47, 18.11], [-0.0, 12.5, 19.14], [1.75, 10.71, 19.68], [3.55, 10.73, 20.7], [3.25, 12.5, 21.72], [1.48, 10.74, 22.37], [1.81, 12.45, 23.42], [0.02, 12.33, 24.42], [0.26, 7.24, 39.33], [0.26, 11.3, 39.08], [2.04, 9.19, 38.18], [0.26, 13.54, 37.09], [2.04, 11.46, 36.53], [0.26, 8.44, 36.1], [2.04, 6.57, 34.16], [2.05, 10.69, 33.83], [0.26, 8.61, 33.19], [2.04, 12.89, 32.0], [0.26, 10.81, 31.35], [2.04, 7.81, 31.03], [2.0, 13.03, 29.0], [0.28, 10.1, 28.62], [2.1, 7.99, 28.07], [0.16, 12.32, 26.78], [1.91, 10.21, 26.08], [0.42, 7.19, 26.02], [2.04, 0.12, 39.33], [2.04, 4.17, 39.08], [0.26, 2.06, 38.18], [2.05, 6.41, 37.09], [0.26, 4.33, 36.53], [2.04, 1.32, 36.1], [0.26, 13.69, 34.16], [0.26, 3.57, 33.83], [2.04, 1.48, 33.19], [0.26, 5.77, 32.0], [2.04, 3.68, 31.35], [0.26, 0.68, 31.03], [0.32, 5.93, 28.99], [2.04, 2.93, 28.69], [0.21, 0.82, 28.08], [2.16, 5.09, 26.77], [0.31, 2.96, 26.27], [1.95, 0.17, 25.97]], "largest_force_eV_per_A": 0.036}, "notes_on_the_results": {"warnings": ["TaSb₂ has few states at its Fermi level, which its faces, strain or doping can therefore move, and it's calculated without spin–orbit coupling."]}, "run_times": ["structure search with the learned potential PET-MAD and D3 (120 atoms): 256 s on 16 vCPUs (AMD EPYC).", "r²SCAN+rVV10 potentials and edges of a bulk crystal in our DFT code (6 atoms): 4 s on 16 vCPUs (AMD EPYC).", "HSE06 band edges of a bulk crystal in our DFT code (6 atoms): 7 s on 16 vCPUs (AMD EPYC).", "r²SCAN+rVV10 relaxation of a slab in our DFT code, 4 runs (36 to 120 atoms): 102 to 2,390 s each on 16 vCPUs (Intel Xeon).", "r²SCAN+rVV10 single point of a slab in our DFT code (120 atoms): 500 s on 60 vCPUs (Intel Xeon).", "r²SCAN+rVV10 single point of a slab in our DFT code, 2 runs (36 to 84 atoms): 276 to 444 s each on 16 vCPUs (Intel Xeon)."]}